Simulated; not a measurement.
{"material": "I4/mmm SnF₄(001) on P-4m2 AlInAs₂(001) [zincblende (100)]", "family": "junctions of semiconductors and insulators", "design": {"substrate": "AlInAs2", "film": "SnF4", "fit": 1}, "method": "One abrupt interface between two stoichiometric slabs in vacuum, at 0 K, with the film strained to the substrate. Indices are on the axes of each space group's standard setting. Each crystal was relaxed beforehand in r²SCAN+rVV10 in VASP. The learned potential PET-MAD ranked its faces and endings, and with D3 chose the arrangement, and but for magnetic metals and some other magnets set the film's thinning and inner displacements and each slab's far face, which DFT holds as they are. r²SCAN+rVV10 in our DFT code (PAW, 480 eV, dipole correction) relaxed up to 6 Å on each side of the interface, and the same atoms of each slab alone, for up to three pairs of endings. The values are those of the pair with the highest work of separation less the cost of its two cuts, which is the potential's less what the bare slabs gain in DFT. Band edges are those of the unstrained bulk crystals in HSE06, plus any spin–orbit shift from r²SCAN in VASP, lined up by the atoms' potentials in each slab's middle, and followed to the interface along any field there.", "check_against_measurements": {"summary": "The valence offsets were compared with published measurements on 103 pairs, whatever face was measured, and the conduction offsets on 40, many of them derived from measured gaps. They were 0.91 and 0.93 eV off (root mean square). Half of the valence offsets were within 0.38 eV, but 19 missed by over 1 eV, and the worst by 3.9 eV. Sorted afterwards, those with a face that is said to be made neutral by a partly filled plane, or with a warning of a field, did no better than predicting no change, and those with a gap of over 6 eV were about 1.2 eV off. The work and the dipole are unchecked. About a fifth of the library was added after this comparison: most of its magnets, ordered alloys and semimetals, every crystal of over 24 atoms, and those with Pr, Nd or a noble gas.", "properties": {"valence offset": {"bar": "missed, with a mean error in a change of 0.92 eV, against a bar of 0.35 and 1.76 for predicting no change", "least_change_taken_as_resolved": "0.95 eV"}, "conduction offset": {"bar": "missed, with a mean error in a change of 0.70 eV, against a bar of 0.35 and 1.42 for predicting no change", "least_change_taken_as_resolved": "0.95 eV"}}}, "warnings": ["Under this face, AlInAs₂'s ordered cell has planes with unlike shares of In and Al, where a random alloy's are alike. So its bare levels and the values belong to this ordering and ending, and needn't be the alloy's.", "AlInAs₂ is a small ordered cell, which stands for a crystal whose mixed atoms are usually disordered. Its gap and band edges may differ from a random one's by a few tenths of an eV.", "Nothing tests how far the two crystals would react in time, or whether this interface could be grown. Other faces, endings or oxygen contents can give very different values."], "caution": "Some of these results are doubtful; see the notes after them.", "substrate": {"formula": "AlInAs2", "space_group": "P-4m2", "lattice_lengths_A": [4.14, 4.14, 5.898], "face": "(001)", "cells_in_the_ending": 2, "outer_planes_before_relaxing": "In, As₂ at 1.6 Å, Al₂ at 2.9 Å", "on_the_relaxed_bare_face": "each element's outermost atom lies at a depth of 0.0 Å for In, 0.3 Å for As and 1.7 Å for Al", "hse06_gap_eV": 1.4, "r2scan_rvv10_gap_without_spin_orbit_coupling_eV": 1.22, "spin_orbit_coupling_included": true, "bare_ionisation_energy_eV": 4.91, "bare_electron_affinity_eV": 3.51}, "film": {"formula": "SnF4", "space_group": "I4/mmm", "lattice_lengths_A": [4.065, 4.065, 7.606], "face": "(001)", "cells_in_the_ending": 1, "outer_planes_before_relaxing": "F, SnF₂ at 1.9 Å", "on_the_relaxed_bare_face": "each element's outermost atom lies at a depth of 0.0 Å for F and 1.9 Å for Sn", "note": "The lattice lengths are the unstrained crystal's, and the bare levels the strained film's.", "hse06_gap_eV": 5.54, "r2scan_rvv10_gap_without_spin_orbit_coupling_eV": 4.07, "spin_orbit_coupling_included": true, "bare_ionisation_energy_eV": 12.33, "bare_electron_affinity_eV": 6.79}, "fit": "2 cells of SnF₄(001) on 2 of AlInAs₂(001), with [1-10] along [110], in 34.3 Å² and 82 atoms; the film is strained by +1.8% and +1.8% in the plane and −0.2% along its normal", "values": {"valence_offset_eV": -5.19, "conduction_offset_eV": -1.05, "work_of_separation_J_per_m2": 0.54, "shortest_distance_across_A": 2.33, "interface_dipole_eV": 2.24, "alignment": "staggered (type II), with the lower conduction edge in SnF₄ and the higher valence edge in AlInAs₂"}, "standard_errors": {"valence_offset_eV": 0.2, "conduction_offset_eV": 0.2, "interface_dipole_eV": 0.2}, "definitions": {"valence_offset_eV": "The film's valence edge less the substrate's.", "conduction_offset_eV": "The film's conduction edge less the substrate's.", "work_of_separation_J_per_m2": "The energy to part the interface into two relaxed slabs, with the film still strained.", "shortest_distance_across_A": "The shortest distance between an atom of the substrate and one of the film.", "interface_dipole_eV": "How far joining raises the film's levels against the substrate's, from where a common vacuum level puts them.", "standard_errors": "Rough allowances for tied endings, a field in a slab, charge in r²SCAN's bands or a semimetal's gap on the k-mesh. They aren't statistical, and leave out the method's own error."}, "search": ["the learned potential PET-MAD, with D3's dispersion, relaxed 32 placings, and has a work of separation of 0.66 J/m² for this one", "AlInAs₂(001) is made neutral by a partly filled outer plane, and ends, before relaxing and in 2 cells of its face, in In, As₂ at 1.6 Å, Al₂ at 2.9 Å", "SnF₄ ends, before relaxing and in one cell of its face, in F, SnF₂ at 1.9 Å", "AlInAs₂'s indices are on its ordered cell's axes, and its (001) is the (100) face of its parent zincblende"], "other_endings": [], "bonding": "shortest distance across 2.33 Å (F–In, the film's atom first); contacts within 1.17 times their covalent radii and 0.7 Å of both atoms' shortest: none", "structure": {"cell_A": [[4.14, 4.14, 0.0], [-4.14, 4.14, 0.0], [0.0, 0.0, 56.0]], "symbols": "In As As Al Al As As In In As As Al Al As As In In As As Al Al As As In In As As Al Al As As In F Sn F F F F Sn F F F F Sn F F F F Sn F F F F Sn F F F F Sn F F F F Sn F F F F Sn F F F F Sn F F F F Sn F F F", "substrate_atoms": 32, "positions_from_the_learned_potential_A": [[-0.0, 0.01, 7.05], [0.0, 5.82, 7.25], [-0.0, 2.47, 7.25], [-2.07, 6.21, 8.67], [2.07, 6.21, 8.68], [2.09, 4.14, 10.05], [-2.09, 4.14, 10.05], [0.0, 0.0, 11.65], [0.0, 4.14, 11.65], [0.0, 6.21, 13.25], [0.0, 2.07, 13.25], [2.07, 2.07, 14.6], [2.07, 6.21, 14.6], [2.07, 4.14, 15.94], [-2.07, 4.14, 15.94], [0.0, 0.0, 17.54], [0.0, 4.14, 17.54], [0.0, 6.21, 19.15], [0.0, 2.07, 19.15], [2.07, 2.07, 20.49], [2.07, 6.21, 20.49], [2.07, 4.14, 21.84], [-2.07, 4.14, 21.84], [0.0, 0.0, 23.44], [0.0, 4.14, 23.44], [-0.0, 6.2, 25.02], [-0.0, 2.08, 25.02], [2.07, 2.07, 26.41], [2.07, 6.21, 26.41], [2.45, 4.14, 27.79], [-2.46, 4.14, 27.79], [-0.01, 4.13, 28.29], [-0.0, 2.07, 48.95], [0.0, 2.07, 47.08], [-2.07, 6.21, 47.09], [-4.14, 4.14, 47.09], [0.0, 2.07, 45.19], [-2.07, 4.14, 45.05], [-2.06, 4.14, 43.17], [-4.13, 4.14, 43.17], [-2.06, 6.21, 43.17], [-2.06, 4.14, 41.27], [0.01, 2.07, 41.27], [0.01, 2.07, 39.37], [-2.06, 6.21, 39.37], [-4.13, 4.14, 39.37], [0.01, 2.07, 37.48], [-2.06, 4.14, 37.47], [-2.06, 4.14, 35.58], [-4.13, 4.14, 35.58], [-2.06, 6.21, 35.58], [-2.06, 4.14, 33.67], [-0.0, 2.01, 33.67], [-0.0, 2.06, 31.79], [-2.07, 6.2, 31.65], [4.14, 4.14, 31.53], [-0.01, 2.26, 29.87], [-0.0, 6.21, 48.95], [0.0, 6.21, 47.08], [2.07, 6.21, 47.09], [0.0, 4.14, 47.09], [0.0, 6.21, 45.19], [2.07, 4.14, 45.05], [2.08, 4.14, 43.17], [0.01, 4.14, 43.17], [-2.06, 2.07, 43.17], [2.08, 4.14, 41.27], [0.01, 6.21, 41.27], [0.01, 6.21, 39.37], [-2.06, 2.07, 39.37], [0.01, 4.14, 39.37], [0.01, 6.21, 37.48], [2.08, 4.14, 37.47], [2.08, 4.14, 35.58], [0.01, 4.14, 35.58], [-2.06, 2.07, 35.58], [2.07, 4.14, 33.67], [-0.0, 6.27, 33.67], [-0.0, 6.22, 31.79], [2.07, 6.21, 31.65], [-0.0, 4.14, 31.73], [-0.01, 6.02, 29.86]], "relaxed_positions_A": [[-0.0, 0.01, 7.05], [0.0, 5.82, 7.25], [-0.0, 2.47, 7.25], [-2.07, 6.21, 8.67], [2.07, 6.21, 8.68], [2.09, 4.14, 10.05], [-2.09, 4.14, 10.05], [0.0, 0.0, 11.65], [0.0, 4.14, 11.65], [0.0, 6.21, 13.25], [0.0, 2.07, 13.25], [2.07, 2.07, 14.6], [2.07, 6.21, 14.6], [2.07, 4.14, 15.94], [-2.07, 4.14, 15.94], [0.0, 0.0, 17.54], [0.0, 4.14, 17.54], [0.0, 6.21, 19.15], [0.0, 2.07, 19.15], [2.07, 2.07, 20.49], [2.07, 6.21, 20.49], [2.07, 4.14, 21.84], [-2.07, 4.14, 21.84], [0.0, 0.0, 23.44], [0.0, 4.14, 23.44], [0.01, 6.19, 25.02], [0.01, 2.09, 25.02], [2.08, 2.08, 26.4], [2.08, 6.2, 26.4], [2.44, 4.14, 27.8], [-2.42, 4.14, 27.77], [0.0, 4.14, 28.49], [-0.01, 2.07, 48.98], [-0.01, 2.07, 47.11], [-2.08, 6.21, 47.12], [-4.15, 4.14, 47.12], [-0.01, 2.07, 45.22], [-2.08, 4.14, 45.08], [-2.07, 4.14, 43.2], [-4.14, 4.14, 43.19], [-2.07, 6.21, 43.2], [-2.07, 4.14, 41.3], [-0.0, 2.07, 41.3], [-0.0, 2.07, 39.4], [-2.07, 6.21, 39.4], [-4.14, 4.14, 39.4], [-0.0, 2.07, 37.51], [-2.07, 4.14, 37.5], [-2.07, 4.14, 35.61], [-4.14, 4.14, 35.6], [-2.07, 6.21, 35.6], [-2.08, 4.14, 33.7], [-0.01, 2.03, 33.75], [-0.01, 2.06, 31.85], [-2.08, 6.21, 31.71], [4.13, 4.14, 31.6], [-0.0, 2.29, 29.9], [-0.01, 6.21, 48.98], [-0.01, 6.21, 47.11], [2.06, 6.21, 47.12], [-0.01, 4.14, 47.12], [-0.01, 6.21, 45.22], [2.06, 4.14, 45.08], [2.07, 4.14, 43.2], [-0.0, 4.14, 43.19], [-2.07, 2.07, 43.2], [2.07, 4.14, 41.3], [-0.0, 6.21, 41.3], [-0.0, 6.21, 39.4], [-2.07, 2.07, 39.4], [-0.0, 4.14, 39.4], [-0.0, 6.21, 37.51], [2.07, 4.14, 37.5], [2.07, 4.14, 35.61], [-0.0, 4.14, 35.6], [-2.07, 2.07, 35.6], [2.08, 4.14, 33.7], [-0.01, 6.25, 33.75], [-0.01, 6.22, 31.85], [2.06, 6.21, 31.71], [-0.01, 4.14, 31.8], [-0.0, 5.99, 29.9]], "largest_force_eV_per_A": 0.074}, "notes_on_the_results": {"known_limit": "Our DFT code often warns that a k-mesh, which is shifted off Γ, lacks the crystal's symmetry. For 107 bulk crystals with that warning, the HSE06 gaps were within 0.1 eV of VASP's. Its effect on the slabs is untested. ", "warnings": ["AlInAs₂'s bare levels, and so the dipole, are those of its partly filled plane, and may be far from a real surface's. So may the line-up, where the crystals hardly bond.", "In r²SCAN's narrower gaps the two crystals' bands overlap, so charge that passes between them may make the offsets too small.", "Alone, the slab of AlInAs₂ has rearranged, moving an atom of In by 1.2 Å, much as in the joined cell. Its bare levels are that slab's, and the work is measured against it."]}, "run_times": ["structure search with the learned potential PET-MAD and D3 (82 atoms): 226 s on 16 vCPUs (AMD EPYC).", "r²SCAN+rVV10 potentials and edges of a bulk crystal in our DFT code, 2 runs (4 to 5 atoms): 4 to 5 s each on 16 vCPUs (AMD EPYC).", "HSE06 band edges of a bulk crystal in our DFT code, 2 runs (4 to 5 atoms): 6 to 7 s each on 16 vCPUs (AMD EPYC).", "r²SCAN+rVV10 relaxation of a slab in our DFT code, 3 runs (32 to 82 atoms): 89 to 611 s each on 16 vCPUs (AMD EPYC, Intel Xeon).", "r²SCAN+rVV10 single point of a slab in our DFT code, 3 runs (32 to 82 atoms): 22 to 92 s each on 16 vCPUs (Intel Xeon)."]}